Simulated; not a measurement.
{"material": "P4₂/mnm GeO₂(110) on Ibam SiSe₂(010)", "family": "junctions of semiconductors and insulators", "design": {"substrate": "SiSe2", "film": "GeO2", "fit": 1}, "method": "One abrupt interface between two stoichiometric slabs in vacuum, at 0 K, with the film strained to the substrate. Indices are on the axes of each space group's standard setting. Each crystal was relaxed beforehand in r²SCAN+rVV10 in VASP. The learned potential PET-MAD ranked its faces and endings, and with D3 chose the arrangement, and but for magnetic metals and some other magnets set the film's thinning and inner displacements and each slab's far face, which DFT holds as they are. r²SCAN+rVV10 in our DFT code (PAW, 480 eV, dipole correction) relaxed up to 6 Å on each side of the interface, and the same atoms of each slab alone, for up to three pairs of endings. The values are those of the pair with the highest work of separation less the cost of its two cuts, which is the potential's less what the bare slabs gain in DFT. Band edges are those of the unstrained bulk crystals in HSE06, plus any spin–orbit shift from r²SCAN in VASP, lined up by the atoms' potentials in each slab's middle, and followed to the interface along any field there.", "check_against_measurements": {"summary": "The valence offsets were compared with published measurements on 103 pairs, whatever face was measured, and the conduction offsets on 40, many of them derived from measured gaps. They were 0.91 and 0.93 eV off (root mean square). Half of the valence offsets were within 0.38 eV, but 19 missed by over 1 eV, and the worst by 3.9 eV. Sorted afterwards, those with a face that is said to be made neutral by a partly filled plane, or with a warning of a field, did no better than predicting no change, and those with a gap of over 6 eV were about 1.2 eV off. The work and the dipole are unchecked. About a fifth of the library was added after this comparison: most of its magnets, ordered alloys and semimetals, every crystal of over 24 atoms, and those with Pr, Nd or a noble gas.", "properties": {"valence offset": {"bar": "missed, with a mean error in a change of 0.92 eV, against a bar of 0.35 and 1.76 for predicting no change", "least_change_taken_as_resolved": "0.95 eV"}, "conduction offset": {"bar": "missed, with a mean error in a change of 0.70 eV, against a bar of 0.35 and 1.42 for predicting no change", "least_change_taken_as_resolved": "0.95 eV"}}}, "known_limit": "Our DFT code often warns that a k-mesh, which is shifted off Γ, lacks the crystal's symmetry. For 107 bulk crystals with that warning, the HSE06 gaps were within 0.1 eV of VASP's. Its effect on the slabs is untested.", "warnings": ["Nothing tests how far the two crystals would react in time, or whether this interface could be grown. Other faces, endings or oxygen contents can give very different values."], "substrate": {"formula": "SiSe2", "space_group": "Ibam", "lattice_lengths_A": [6.008, 9.642, 5.851], "face": "(010)", "cells_in_the_ending": 1, "outer_planes_before_relaxing": "Se₂, Si₂ at 1.2 Å, Se₂ at 2.4 Å", "on_the_relaxed_bare_face": "each element's outermost atom lies at a depth of 0.0 Å for Se and 1.2 Å for Si", "hse06_gap_eV": 2.66, "r2scan_rvv10_gap_without_spin_orbit_coupling_eV": 2.04, "spin_orbit_coupling_included": true, "bare_ionisation_energy_eV": 6.21, "bare_electron_affinity_eV": 3.56}, "film": {"formula": "GeO2", "space_group": "P4_2/mnm", "lattice_lengths_A": [4.4, 4.4, 2.875], "face": "(110)", "cells_in_the_ending": 1, "outer_planes_before_relaxing": "O, Ge₂O₂ at 1.2 Å, O at 2.4 Å", "on_the_relaxed_bare_face": "each element's outermost atom lies at a depth of 0.0 Å for O and 1.0 Å for Ge", "note": "The lattice lengths are the unstrained crystal's, and the bare levels the strained film's.", "hse06_gap_eV": 3.75, "r2scan_rvv10_gap_without_spin_orbit_coupling_eV": 2.51, "spin_orbit_coupling_included": true, "bare_ionisation_energy_eV": 9.34, "bare_electron_affinity_eV": 5.59}, "fit": "2 cells of GeO₂(110) on 1 of SiSe₂(010), with [001] along [001], in 35.1 Å² and 96 atoms; the film is strained by +1.7% and −3.4% in the plane and −0.4% along its normal", "values": {"valence_offset_eV": -2.87, "conduction_offset_eV": -1.77, "work_of_separation_J_per_m2": 0.31, "shortest_distance_across_A": 3.23, "interface_dipole_eV": 0.26, "alignment": "staggered (type II), with the lower conduction edge in GeO₂ and the higher valence edge in SiSe₂"}, "standard_errors": {}, "definitions": {"valence_offset_eV": "The film's valence edge less the substrate's.", "conduction_offset_eV": "The film's conduction edge less the substrate's.", "work_of_separation_J_per_m2": "The energy to part the interface into two relaxed slabs, with the film still strained.", "shortest_distance_across_A": "The shortest distance between an atom of the substrate and one of the film.", "interface_dipole_eV": "How far joining raises the film's levels against the substrate's, from where a common vacuum level puts them."}, "search": ["the learned potential PET-MAD, with D3's dispersion, relaxed 32 placings, and has a work of separation of 0.28 J/m² for this one", "SiSe₂ ends, before relaxing and in one cell of its face, in Se₂, Si₂ at 1.2 Å, Se₂ at 2.4 Å", "GeO₂ ends, before relaxing and in one cell of its face, in O, Ge₂O₂ at 1.2 Å, O at 2.4 Å"], "other_endings": [], "bonding": "shortest distance across 3.23 Å (O–Se, the film's atom first); contacts within 1.17 times their covalent radii and 0.7 Å of both atoms' shortest: none", "structure": {"cell_A": [[5.851, 0.0, 0.0], [0.0, 6.008, 0.0], [0.0, 0.0, 50.4]], "symbols": "Se Se Si Si Se Se Se Se Si Si Se Se Se Se Si Si Se Se Se Se Si Si Se Se O Ge Ge O O O O Ge Ge O O O O Ge Ge O O O O Ge Ge O O O O Ge Ge O O O O Ge Ge O O O O Ge Ge O O O O Ge Ge O O O O Ge Ge O O O O Ge Ge O O O O Ge Ge O O O O Ge Ge O O O", "substrate_atoms": 24, "positions_from_the_learned_potential_A": [[5.85, 4.27, 6.54], [2.92, 1.77, 6.53], [4.39, 3.01, 7.76], [1.46, 3.01, 7.75], [5.85, 1.74, 8.96], [2.92, 4.28, 8.97], [2.93, 1.28, 11.42], [0.0, 4.73, 11.42], [1.46, 0.0, 12.62], [4.39, 0.0, 12.62], [2.93, 4.73, 13.81], [0.0, 1.28, 13.81], [0.0, 4.29, 16.24], [2.93, 1.72, 16.24], [4.39, 3.0, 17.44], [1.46, 3.0, 17.44], [0.0, 1.72, 18.63], [2.93, 4.29, 18.63], [2.94, 1.29, 21.05], [0.01, 4.73, 21.05], [1.48, 0.01, 22.25], [4.4, 0.01, 22.25], [2.94, 4.76, 23.45], [0.01, 1.28, 23.45], [4.43, 0.02, 43.87], [4.43, 3.02, 42.46], [0.04, 0.01, 42.82], [0.04, 4.14, 42.78], [0.04, 1.9, 42.77], [4.43, 0.01, 41.43], [4.43, 3.02, 40.69], [4.43, 0.02, 39.57], [0.04, 3.02, 39.44], [0.04, 1.2, 39.51], [0.04, 4.84, 39.5], [4.43, 3.02, 38.29], [4.43, 0.02, 37.62], [4.43, 3.02, 36.41], [0.04, 0.02, 36.41], [0.04, 4.19, 36.41], [0.04, 1.85, 36.41], [4.43, 0.02, 35.2], [4.43, 3.02, 34.52], [4.43, 0.02, 33.31], [0.04, 3.02, 33.31], [0.04, 1.18, 33.31], [0.04, 4.86, 33.31], [4.43, 3.02, 32.1], [4.43, 0.02, 31.42], [4.43, 3.02, 30.16], [0.04, 0.02, 30.28], [0.04, 4.21, 30.2], [0.04, 1.84, 30.21], [4.43, 0.02, 29.03], [4.43, 3.02, 28.29], [4.43, 0.02, 27.26], [0.04, 3.02, 26.92], [0.04, 1.14, 26.96], [0.05, 4.91, 26.93], [4.43, 3.02, 25.85], [1.5, 0.02, 43.87], [1.5, 3.02, 42.46], [2.97, 0.01, 42.82], [2.97, 4.14, 42.78], [2.97, 1.9, 42.77], [1.51, 0.01, 41.43], [1.51, 3.02, 40.69], [1.51, 0.02, 39.57], [2.97, 3.02, 39.44], [2.97, 1.2, 39.51], [2.97, 4.84, 39.5], [1.51, 3.02, 38.29], [1.51, 0.02, 37.62], [1.51, 3.02, 36.41], [2.97, 0.02, 36.41], [2.97, 4.19, 36.41], [2.97, 1.85, 36.41], [1.51, 0.02, 35.2], [1.51, 3.02, 34.52], [1.51, 0.02, 33.31], [2.97, 3.02, 33.31], [2.97, 1.18, 33.31], [2.97, 4.86, 33.31], [1.51, 3.02, 32.1], [1.51, 0.02, 31.42], [1.51, 3.02, 30.16], [2.97, 0.02, 30.28], [2.97, 4.2, 30.2], [2.97, 1.84, 30.21], [1.51, 0.02, 29.03], [1.51, 3.02, 28.29], [1.51, 0.02, 27.26], [2.97, 3.02, 26.92], [2.97, 1.13, 26.92], [2.97, 4.9, 26.98], [1.5, 3.02, 25.85]], "relaxed_positions_A": [[5.85, 4.27, 6.54], [2.92, 1.77, 6.53], [4.39, 3.01, 7.76], [1.46, 3.01, 7.75], [5.85, 1.74, 8.96], [2.92, 4.28, 8.97], [2.93, 1.28, 11.42], [0.0, 4.73, 11.42], [1.46, 0.0, 12.62], [4.39, 0.0, 12.62], [2.93, 4.73, 13.81], [0.0, 1.28, 13.81], [0.0, 4.29, 16.24], [2.93, 1.72, 16.24], [4.39, 3.0, 17.44], [1.46, 3.0, 17.44], [0.0, 1.72, 18.63], [2.93, 4.29, 18.63], [2.93, 1.29, 21.07], [0.01, 4.73, 21.07], [1.47, 0.01, 22.28], [4.4, 0.01, 22.28], [2.93, 4.77, 23.51], [0.01, 1.26, 23.5], [4.43, 0.02, 43.85], [4.43, 3.02, 42.44], [0.04, 0.01, 42.79], [0.04, 4.14, 42.75], [0.04, 1.9, 42.74], [4.43, 0.01, 41.4], [4.43, 3.02, 40.66], [4.43, 0.01, 39.54], [0.04, 3.02, 39.42], [0.04, 1.2, 39.48], [0.04, 4.84, 39.48], [4.43, 3.02, 38.27], [4.43, 0.02, 37.6], [4.43, 3.02, 36.38], [0.04, 0.01, 36.38], [0.04, 4.19, 36.39], [0.04, 1.85, 36.38], [4.43, 0.01, 35.17], [4.43, 3.02, 34.5], [4.43, 0.01, 33.28], [0.04, 3.02, 33.28], [0.04, 1.18, 33.29], [0.04, 4.85, 33.28], [4.43, 3.02, 32.07], [4.43, 0.02, 31.4], [4.43, 3.02, 30.12], [0.04, 0.02, 30.24], [0.04, 4.2, 30.19], [0.04, 1.84, 30.19], [4.43, 0.01, 29.01], [4.43, 3.02, 28.27], [4.43, 0.02, 27.22], [0.04, 3.02, 26.88], [0.04, 1.15, 26.98], [0.04, 4.9, 26.93], [4.43, 3.02, 25.82], [1.5, 0.02, 43.85], [1.5, 3.02, 42.44], [2.97, 0.01, 42.79], [2.97, 4.14, 42.75], [2.97, 1.9, 42.74], [1.51, 0.01, 41.4], [1.51, 3.02, 40.66], [1.51, 0.01, 39.54], [2.97, 3.02, 39.42], [2.97, 1.2, 39.48], [2.97, 4.84, 39.48], [1.51, 3.02, 38.27], [1.51, 0.02, 37.6], [1.51, 3.02, 36.38], [2.97, 0.01, 36.38], [2.97, 4.19, 36.39], [2.97, 1.85, 36.38], [1.51, 0.01, 35.17], [1.51, 3.02, 34.5], [1.51, 0.01, 33.28], [2.97, 3.02, 33.28], [2.97, 1.18, 33.29], [2.97, 4.85, 33.28], [1.51, 3.02, 32.07], [1.51, 0.02, 31.4], [1.51, 3.02, 30.12], [2.97, 0.01, 30.24], [2.97, 4.2, 30.19], [2.97, 1.84, 30.18], [1.51, 0.01, 29.0], [1.51, 3.02, 28.27], [1.51, 0.02, 27.22], [2.97, 3.02, 26.88], [2.97, 1.14, 26.93], [2.97, 4.89, 26.98], [1.5, 3.02, 25.82]], "largest_force_eV_per_A": 0.036}, "run_times": ["structure search with the learned potential PET-MAD and D3 (96 atoms): 220 s on 16 vCPUs (Intel Xeon).", "r²SCAN+rVV10 potentials and edges of a bulk crystal in our DFT code, 2 runs (6 atoms): 4 to 6 s each on 16 vCPUs (AMD EPYC).", "HSE06 band edges of a bulk crystal in our DFT code, 2 runs (6 atoms): 5 to 11 s each on 16 vCPUs (AMD EPYC).", "r²SCAN+rVV10 relaxation of a slab in our DFT code, 3 runs (24 to 96 atoms): 41 to 417 s each on 16 vCPUs (AMD EPYC).", "r²SCAN+rVV10 single point of a slab in our DFT code, 3 runs (24 to 96 atoms): 22 to 105 s each on 16 vCPUs (AMD EPYC)."]}